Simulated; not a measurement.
{"formula": "Nb2NiS4", "space_group": "Pnnm", "property": "Bader charges", "method": {"name": "r²SCAN, with Bader's analysis of the density", "program": "our DFT code", "known_error": "In our tests on over 100 crystals, our DFT code's and VASP's mean charges of an element differed by 0.01 e in the median, and by about 0.3 e at most, in perchlorates, where our DFT code's match a calculation with all the electrons."}, "notes": ["A Bader charge is not an oxidation state: in a salt it's usually smaller, and in an alloy it also counts how the atoms share the space.", "Our own script averages the atoms' charges, and gives any maximum of the density on a bond between two like atoms of a non-metal or metalloid to those atoms.", "Electrons between the atoms, as in an electride, count as an atom's unless the density has a maximum there.", "The remaining notes are on the crystal's structure and ground state.", "r²SCAN can give a metal moments that are too large, or that the real one lacks, and can choose the wrong order."], "caution": "The crystal's structure or ground state is in some doubt; see the notes after the results.", "structure": {"cell": {"a": 5.78, "b": 11.955, "c": 3.369}, "sites": [["Ni", "2a", 0, 0, 0], ["Nb", "4g", 0.0048, 0.2529, 0], ["S", "4g", 0.3281, 0.8803, 0], ["S", "4g", 0.3294, 0.6184, 0]], "relaxed_in": "r²SCAN", "starting_structure": "a guess, made by putting other elements into another crystal's structure, and relaxing or resizing it with learned potentials"}, "values": {"mean_charges_e": {"Ni": 0.76, "Nb": 1.55, "S": -0.96}, "mean_basin_volumes_Å3": {"Ni": 10.1, "Nb": 13.2, "S": 20.0}}, "ground_state": {"method": "r²SCAN", "program": "our DFT code", "energy_above_hull_meV_per_atom": 0, "magnetic_order": "antiferromagnetic"}, "notes_on_the_results": {"notes": ["The remaining notes are on the crystal's structure and ground state.", "The ground state's bands, in r²SCAN, touch or overlap only slightly, and that functional can close a real gap."]}, "run_times": {"this_property": ["Our DFT code, r²SCAN single point with Bader charges (28 atoms, 180 k-points, spin-polarised): 2.2 min on 16 vCPUs (AMD EPYC)."]}}